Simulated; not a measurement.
{"series": "Adsorption of compounds of Fe on hydroxylated α-Al₂O₃(0001), with 15.3 bridging OH per nm²", "what_changes": "the ligands", "about": "These values are gathered from the members' own records, and the series may have further members that aren't given here. A pair of members is compared in the methods that have both. The methods disagree on it if two put it in opposite orders, each by more than any stated margin, and it's otherwise too close to tell if one is within that margin. Signs are counted likewise. A percentage is null where the mean size is within the margin. Agreement between methods doesn't show that they're right.", "quantities": [{"quantity": "adsorption energy, in eV", "methods_and_checks": ["Plane-wave PAW DFT, with one adsorbate in a periodic slab's cell. A learned potential proposed the poses, r²SCAN+rVV10 relaxed the best, and the other functionals took its lowest structure, which they relaxed again on metals and left as it was elsewhere, so another form may be lower in them. Each value is for the lowest structure found in which the adsorbate stays whole, counted from the clean slab and the free adsorbate, and is negative for binding. A member that reacted in every start, or in effect in its lowest structure, is missing. Reactions weren't searched for and no barrier was calculated, so a member with no remark on a lower product may be only metastable too. Members can also differ in their cell, as each one's coverage shows, and unlike surfaces in their slab's thickness and in how fully they're ended."], "members": [{"member": "Fe(CO)5", "note": "0.7 per nm²; hydrogen-bonded; its class is unchecked against measurements", "r²SCAN+rVV10": -0.62, "rev-vdW-DF2": -0.51, "RPBE-D3": -0.65, "HSE06-D3": -0.73, "ωB97M-V": -0.65}, {"member": "FeCp2", "note": "0.7 per nm²; no bond to the surface; its class is unchecked against measurements", "r²SCAN+rVV10": -0.72, "rev-vdW-DF2": -0.62, "RPBE-D3": -0.77, "HSE06-D3": -0.81, "ωB97M-V": -0.8}, {"member": "Fe(acac)3", "note": "0.7 per nm²; hydrogen-bonded; its class is unchecked against measurements", "r²SCAN+rVV10": -1.31, "rev-vdW-DF2": -1.15, "RPBE-D3": -1.34, "HSE06-D3": -1.42, "ωB97M-V": -1.39}, {"member": "Fe(iPr-amd)2", "note": "0.7 per nm²; no bond to the surface; its class is unchecked against measurements", "r²SCAN+rVV10": -1.25, "rev-vdW-DF2": -1.06, "RPBE-D3": -1.3, "HSE06-D3": -1.37, "ωB97M-V": -1.38}], "agreement": {"margin": 0.05, "all methods": {"on_each_member's_sign": {"agree": 4, "disagree": 0}, "on_each_pair's_order": {"agree": 5, "disagree": 0, "too_close_to_tell": 1}}, "rev-vdW-DF2 against r²SCAN+rVV10": {"on_each_member's_sign": {"agree": 4, "disagree": 0}, "on_each_pair's_order": {"agree": 6, "disagree": 0}, "mean_difference": 0.14, "mean_absolute_difference_as_percent_of_the_mean_size": 14.4, "mean_absolute_difference_in_changes_between_members_as_percent_of_their_mean_size": 12.3}, "RPBE-D3 against r²SCAN+rVV10": {"on_each_member's_sign": {"agree": 4, "disagree": 0}, "on_each_pair's_order": {"agree": 5, "disagree": 0, "too_close_to_tell": 1}, "mean_difference": -0.04, "mean_absolute_difference_as_percent_of_the_mean_size": 4.1, "mean_absolute_difference_in_changes_between_members_as_percent_of_their_mean_size": 3.1}, "HSE06-D3 against r²SCAN+rVV10": {"on_each_member's_sign": {"agree": 4, "disagree": 0}, "on_each_pair's_order": {"agree": 5, "disagree": 0, "too_close_to_tell": 1}, "mean_difference": -0.108, "mean_absolute_difference_as_percent_of_the_mean_size": 11.0, "mean_absolute_difference_in_changes_between_members_as_percent_of_their_mean_size": 3.5}, "ωB97M-V against r²SCAN+rVV10": {"on_each_member's_sign": {"agree": 4, "disagree": 0}, "on_each_pair's_order": {"agree": 5, "disagree": 0, "too_close_to_tell": 1}, "mean_difference": -0.08, "mean_absolute_difference_as_percent_of_the_mean_size": 8.2, "mean_absolute_difference_in_changes_between_members_as_percent_of_their_mean_size": 11.5}}}]}